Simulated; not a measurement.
{"material": "P6/mmm NbAu₂(10-10) on R-3 CaPdF₆(10-11)", "family": "metals on semiconductors and insulators", "design": {"substrate": "CaPdF6", "film": "NbAu2", "fit": 1}, "method": "Our DFT code. r²SCAN+rVV10 with PAW at 480 eV and a dipole correction, on two stoichiometric slabs that meet at one interface, in vacuum. A metal's slab is about 12 Å thick, and another's about 18 to 22 Å, or less in the densest crystals. The learned potential PET-MAD, with D3, thins the strained film, relaxes each slab's far face, and searches the placings of a few stored endings. It moves a magnetic metal, and some other magnets, only as a whole, and those thin as a usual metal does. For up to three pairs of endings, DFT then relaxes up to 6 Å on each side of the interface, with the rest of the film rigid, and the same atoms of each slab alone. The values are those of the pair with the highest work of separation less the cost of its two cuts, which is the potential's less what the bare slabs gain in DFT. Band edges are the unstrained bulk crystals' in HSE06, plus spin–orbit shifts from r²SCAN in VASP where an element is as heavy as Cu (in a magnet, only with Se, Br, Te or I). They are lined up by the atoms' potentials in each slab's middle, and followed to the interface along any field there. Where a metal's carriers enter r²SCAN's own bands, they are read just behind the relaxed atoms. The crystals were relaxed once beforehand in VASP's r²SCAN+rVV10, and PET-MAD ranked their faces.", "check_against_measurements": {"summary": "The barriers were compared with published measurements on 249 pairs, whatever face was measured and with a pair's two barriers related by its measured gap, and were 0.45 eV off for electrons and 0.53 for holes (root mean square), with the largest misses on wide gaps. Their differences between two substrates under one metal beat predicting none, though for electrons only narrowly without the gaps of over 5 eV, but those between two metals on one substrate didn't: they were 0.44 eV off against 0.38, though 70% of those measured at 0.2 eV or more had the right sign. The works were compared with those of 62 pairs, mostly from liquid drops on ceramics or glass and then raised by 28% (the median by which the solid metals' calculated surface energies exceed their liquids' measured surface tensions), and were 0.76 J/m² too high on average, most of all on nitrides, SiC and diamond, and their differences were worse than predicting none (1.04 against 0.54 J/m²). The dipole is unchecked. Where two metals' barriers were calculated to differ by 0.65 eV or more, the measured difference was typically a third of that, so a ranking of metals is the calculation's, and may not hold in real contacts. The 25 electron barriers that were calculated at 0.6 eV or less, with 1.5 eV or more for holes, were 0.5 eV too low on average. About a fifth of the library was added after this comparison: most of its magnets, ordered alloys and semimetals, every crystal of over 24 atoms, and those with Pr, Nd or a noble gas. Eleven electron barriers with those metals, seven of them Cr's, were then 0.77 eV off, or 0.43 without Cr on BN, which was 2.2 eV too low. Three more were stopped unfinished.", "properties": {"electron barrier": {"bar": "missed, with an error in a change of substrate of 0.63 eV, against a bar of 0.40 and 1.31 for predicting no change", "least_change_taken_as_resolved": "0.65 eV"}, "hole barrier": {"bar": "missed, with an error in a change of substrate of 0.80 eV, against a bar of 0.40 and 1.71 for predicting no change", "least_change_taken_as_resolved": "0.8 eV"}}, "failed": {"a barrier's change between two metals on one substrate": "an error of 0.44 eV, against a bar of 0.40 and 0.38 for predicting no change", "work of separation": "an error in a change of 1.04 J/m², against a bar of 0.45 and 0.54 for predicting no change"}}, "known_limit": "Against measurements of liquid metals on crystals with a gap, this method's works of separation did worse than predicting no change. They are those of ideal, clean faces, and can be many times the measured ones, above all on diamond, SiC and nitrides. Our DFT code often warns that a k-mesh, which is shifted off Γ, lacks the crystal's symmetry. For 107 bulk crystals with that warning, the HSE06 gaps were within 0.1 eV of VASP's. Its effect on the slabs is untested.", "no_result": "In the learned potential PET-MAD the two crystals' atoms mix at once, so the search found no abrupt interface.", "run_times": ["HSE06 band edges of a bulk crystal in our DFT code (8 atoms): 24 s on 16 vCPUs (AMD EPYC).", "r²SCAN+rVV10 potentials and edges of a bulk crystal in our DFT code (8 atoms): 11 s on 16 vCPUs (Intel Xeon)."]}